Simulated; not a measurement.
{"property": "segregation of a dopant, solute or vacancy to a planar fault", "host": "MoSi2", "host_structure": "C11b", "fault": "stacking fault on (1 1 0), with a shift of 1/4[1 -1 1]", "guest": "Cr on a site of Mo", "series": ["Guests on sites of Mo at the stacking fault on (1 1 0), with a shift of 1/4[1 -1 1] in C11b MoSi2"], "definition": "A segregation energy is that of the cell with the guest at a site, less that with it at the reference, 12.4 Å from the fault's middle. A negative one means that the fault binds the guest.", "method": "r²SCAN, with plane waves and PAW, in a fixed periodic cell of 132 sites, in which the faults lie 25 Å apart and the guest 9.0 Å from its images. The learned potential PET-MAD, which knows no charge, relaxed 15 starts, with the guest or its neighbours pushed off each site. r²SCAN relaxed every atom, from each ideal site, keeping each start's symmetry. The plane waves faded out smoothly about a cutoff of 480 eV, with Gaussian smearing of 0.2 eV, and energies are taken to zero width. It was relaxed on 3×3×1 k-points, and its energy is on 8×8×2. The DFT code's search for lower electronic states ran on each final structure, on the coarser mesh, and included magnetic ones. PBEsol and RPBE repeated the main sites as single points on r²SCAN's structures, at 390 and 390 eV. The structures were scaled by 0.998 for PBEsol and 1.010 for RPBE, which brings the pure host to that functional's own volume. There is no spin–orbit coupling, and no vibration or temperature. Neighbours are listed out to 3.14 Å, or to 1.22 times the nearest one's distance if that is more.", "known_errors": "These segregation energies haven't been checked against measurements. Wider or longer cells, or denser k-meshes, moved the energies of ten substitutional solutes in nonmagnetic elemental metals by 0.005 eV (5%) on average, and at most by 0.02. Larger cells weren't tried in compounds. A search with three times the starts and no symmetry changed one of 13 cases drawn at random, none of them an interstitial, by over 0.01 eV. That was Ni in TiN, by 0.06, which can leave its site in several directions. A metal's expansion is an estimate, corrected by the finer mesh's stress and a guessed stiffness, and can differ by 0.05 Å from its relaxed structure's.", "segregation_energy_on_the_site_nearest_the_fault's_middle_eV": {"r2SCAN": -0.122, "PBEsol": -0.135, "RPBE": -0.124}, "agreement": "The methods agree on the sign. They span 0.013, or 10% of their mean size.", "sites": [{"height_ang": -1.1, "segregation_energy_eV": {"r2SCAN": -0.122, "PBEsol": -0.135, "RPBE": -0.124}, "r2SCAN": {"without_the_guest": {"neighbours_ang": "2 Si at 2.573, 4 Si at 2.595, 2 Si at 2.606, 2 Si at 2.630", "bader_charge_e": 0.14}, "neighbours_ang": "2 Si at 2.521, 2 Si at 2.535, 2 Si at 2.558, 2 Si at 2.569, 2 Si at 2.598", "move_off_the_site_ang": 0.01, "bader_charge_e": 0.46, "segregation_on_the_coarser_mesh_eV": -0.127}}, {"height_ang": -3.35, "segregation_energy_eV": {"r2SCAN": -0.015, "PBEsol": -0.007, "RPBE": -0.011}, "r2SCAN": {"without_the_guest": {"neighbours_ang": "2 Si at 2.596, 2 Si at 2.601, 2 Si at 2.607, 2 Si at 2.612, 2 Si at 2.623", "bader_charge_e": 0.16}, "neighbours_ang": "6 Si at 2.557, 2 Si at 2.567, 2 Si at 2.595", "move_off_the_site_ang": 0.01, "bader_charge_e": 0.46, "segregation_on_the_coarser_mesh_eV": -0.018}}, {"height_ang": -5.61, "segregation_energy_eV": {"r2SCAN": -0.008}, "r2SCAN": {"without_the_guest": {"neighbours_ang": "2 Si at 2.597, 4 Si at 2.603, 2 Si at 2.609, 2 Si at 2.624", "bader_charge_e": 0.16}, "neighbours_ang": "2 Si at 2.548, 6 Si at 2.561, 2 Si at 2.599", "move_off_the_site_ang": 0.0, "bader_charge_e": 0.45, "segregation_on_the_coarser_mesh_eV": -0.01}}, {"height_ang": -10.15, "segregation_energy_eV": {"r2SCAN": -0.001}, "r2SCAN": {"without_the_guest": {"neighbours_ang": "8 Si at 2.604, 2 Si at 2.622", "bader_charge_e": 0.16}, "neighbours_ang": "4 Si at 2.554, 4 Si at 2.564, 2 Si at 2.596", "move_off_the_site_ang": 0.0, "bader_charge_e": 0.45, "segregation_on_the_coarser_mesh_eV": -0.001}}, {"height_ang": -12.41, "role": "the reference", "stands_at_eV": 0.0, "r2SCAN": {"without_the_guest": {"neighbours_ang": "8 Si at 2.604, 2 Si at 2.622", "bader_charge_e": 0.16}, "neighbours_ang": "4 Si at 2.555, 4 Si at 2.564, 2 Si at 2.596", "move_off_the_site_ang": 0.0, "bader_charge_e": 0.45}}], "relaxation_volume_at_the_reference_from_the_cell's_pressure_r2SCAN_ang3": -4.5, "clean_fault_r2SCAN": {"energy_mJ_per_m2": 323, "expansion_along_the_normal_ang": -0.08, "volume_for_each_site_ang3": 13.32}, "perfect_crystal_r2SCAN": {"space_group": "I4/mmm (139)", "unstrained_cell_to_which_the_indices_refer": {"a_ang": 3.202, "b_ang": 3.202, "c_ang": 7.818, "alpha": 90.0, "beta": 90.0, "gamma": 90.0}, "bulk_modulus_at_fixed_shape_and_sites_GPa": 222}, "structures_r2SCAN": {"about": "The atoms are those nearest the guest, in Å from it, with z along the fault's normal.", "cell_ang": [[9.035, 0.0, 0.0], [4.496, 7.837, 0.0], [-2.259, 0.0, 24.824]], "at_a_height_of_-1.1_ang": ["Cr 0.000 0.000 0.000", "Si 0.012 -1.284 2.169", "Si -0.013 1.285 2.169", "Si 1.094 0.637 -2.196", "Si -1.095 -0.638 -2.196", "Si -2.205 -1.298 0.008", "Si 2.204 1.297 0.007", "Si 0.012 2.569 -0.003", "Si -0.013 -2.570 -0.003", "Si -2.251 1.297 0.002", "Si 2.251 -1.297 0.003", "Mo 2.247 0.003 2.204", "Mo -2.249 -0.003 2.205", "Mo -1.134 1.956 -2.225", "Mo 1.134 -1.957 -2.225", "Si 2.245 -2.603 2.211", "Si -2.246 2.604 2.211", "Si 2.266 2.608 2.214", "Si -2.268 -2.607 2.214", "Si 1.134 3.271 -2.242", "Si -1.135 -3.272 -2.242", "Si 3.406 -0.649 -2.238", "Si -3.406 0.649 -2.237", "Mo -0.011 3.909 2.206", "Mo 0.009 -3.908 2.206", "Mo 0.000 0.000 -4.490", "Mo 3.376 1.955 -2.222", "Mo -3.377 -1.956 -2.222", "Mo -4.517 0.000 0.013", "Mo 2.248 3.918 0.004"], "at_the_reference": ["Cr 0.000 0.000 0.000", "Si -1.098 -0.637 2.217", "Si -1.099 -0.635 -2.217", "Si 1.099 0.635 2.217", "Si 1.098 0.637 -2.217", "Si -0.016 2.564 0.000", "Si -2.216 1.290 0.000", "Si 2.216 -1.290 0.000", "Si 0.016 -2.564 0.000", "Si -2.246 -1.301 0.000", "Si 2.246 1.301 0.000", "Mo -1.132 1.955 2.255", "Mo 1.132 -1.955 -2.255", "Mo -1.133 1.956 -2.256", "Mo 1.133 -1.956 2.256", "Si -3.402 0.647 2.259", "Si 1.132 3.273 2.259", "Si -1.132 -3.273 -2.259", "Si 3.402 -0.647 -2.259", "Si -3.403 0.648 -2.259", "Si 1.131 3.274 -2.260", "Si -1.131 -3.274 2.260", "Si 3.403 -0.648 2.259", "Mo -3.376 -1.956 2.255", "Mo -3.377 -1.955 -2.255", "Mo 3.377 1.955 2.255", "Mo 3.376 1.956 -2.255", "Mo 2.248 3.918 0.000", "Mo 4.517 0.000 0.000", "Mo 0.000 0.001 -4.518"]}, "run_times": ["r²SCAN relaxation of the perfect crystal, in the DFT code (3 atoms): 56 s on 8 vCPUs (AMD EPYC).", "a search of a boundary's structures on the learned potential PET-MAD (33 atoms): 34 s on 16 vCPUs (Intel Xeon).", "r²SCAN relaxation of a fault, with single points of it and of the perfect crystal, in the DFT code (33 atoms): 749 s on 16 vCPUs (AMD EPYC).", "a search of a guest's sites and forms on the learned potential PET-MAD (132 atoms): 45 s on 16 vCPUs (AMD EPYC).", "r²SCAN runs of the wide cell without a guest, in the DFT code, 2 runs (132 atoms): 237 to 306 s each on 16 vCPUs (AMD EPYC, Intel Xeon).", "r²SCAN relaxation and single point of a guest at one site, in the DFT code (132 atoms): 1,866 s on 32 vCPUs (Intel Xeon).", "r²SCAN relaxation and single point of a guest at one site, in the DFT code, 5 runs (132 atoms): 616 to 1,344 s each on 16 vCPUs (AMD EPYC).", "PBEsol search for the perfect crystal's volume, in the DFT code (3 atoms): 12 s on 8 vCPUs (AMD EPYC).", "PBEsol single points on r²SCAN's structures, in the DFT code, 3 runs (132 atoms): 369 to 914 s each on 16 vCPUs (AMD EPYC, Intel Xeon).", "RPBE search for the perfect crystal's volume, in the DFT code (3 atoms): 15 s on 8 vCPUs (AMD EPYC).", "RPBE single points on r²SCAN's structures, in the DFT code, 3 runs (132 atoms): 459 to 811 s each on 16 vCPUs (AMD EPYC, Intel Xeon, Intel Xeon 6975P-C)."]}